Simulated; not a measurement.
{"film": "amorphous In–Sn oxide (In:Sn = 1:1)", "defect": "an oxygen vacancy", "series": "Oxygen vacancies in amorphous In–Sn oxide (In:Sn = 1:1), from site to site", "method": "Plane-wave PAW DFT in our DFT code, at the one k-point (¼, ¼, ¼) and at the film's own fixed lattice. r²SCAN found the structures, with the middle of a smooth cutoff at 330 eV in the searches and then at 540 eV. HSE06, DD-PBE0 and HISS are single points at those structures, at 510 eV. DD-PBE0 has 1/ε∞ = 0.252 of exact exchange, by the film's calculated ε∞, and HISS is a double range-separated hybrid. An even number of electrons was relaxed without spin, and then tested for a lower magnetic state in r²SCAN, but in the hybrids only at saddles with a narrow gap. \"HSE06, relaxed\" is no single point, but has each structure converged again in HSE06. At each charge DFT relaxed starting structures about the site, and for a full shell that stayed there a learned potential proposed more. The lowest form at the site was taken, which needn't be the lowest in the cell. Where hops were searched, it then settled, step by step, into any lower minimum that it reaches with its electrons kept, either over less than 0.2 eV or, if that minimum is no hop away, by a way no higher than its lowest hop. Values are for the settled form unless they say otherwise. A vacancy lies at that O site of the perfect film which is left over when all O are matched to those by the least movement, so it can move while trapped electrons stay on some of the same metals. An ionised one often settles at another site, and its main level then includes that move. Annealing, which wasn't done, would let an ionised one find lower sites and the glass close up further about it, and so raise its levels. Where no other start held two electrons, some moved metals or an O by 1 to 3 Å to make room for them, and how fast such a form arises is unknown. A hop moves an O or H by over 1.5 Å to another site, or changes what an H is bonded to. It keeps any trapped electrons at every minimum and saddle on its way, and in r²SCAN has a barrier back of at least 0.15 eV. Its barrier is r²SCAN's highest saddle over the start, with no zero-point energy or correction for images. Where it has several, those within 0.1 eV of that one were tested too, and some lower ones, as where its prefactor is large. Its rate adds the waiting time over any of them that lengthens the wait by a quarter or more in some method. An untested one may still be the slowest. A rate is along that one way, and counts no time in any minimum but the start. A hop's end may fall further. A single hop may be undone, so these aren't the activation energies of diffusion. Climbing-image nudged elastic bands (NEBs) ran towards the likeliest neighbouring minima. A saddle was sought at each hump, and any that converged was relaxed down both sides, until saddles, or NEBs with no hump, joined the two ends, or a few rounds had run. The lowest hops found are given, with each sort of end in turn. Rates are from harmonic transition-state theory with quantum modes and no thermal expansion, times Skodje and Truhlar's tunnelling factor for a parabolic barrier. A prefactor is one saddle's rate divided by exp(−barrier/kT), so it includes the zero-point energy, which the barrier leaves out. Every method's rate has r²SCAN's prefactor, in which any other mode within 15 cm⁻¹ of zero counts as 15. The modes are the whole cell's, at the lower cutoff. Structures and charges are r²SCAN's. A metal counts as bonded to O and to H within 2.65 and 2.45 Å for In and 2.6 and 2.35 Å for Sn. A bond to O is broken or made if it passes that by 0.15 Å on both sides. Coordinates are in Å from the O, the vacant site, the H or the middle of two H.", "film's_making": "The film is modelled by 6 cubic and periodic cells of 154 atoms, with no surface and no hydrogen of their own. They're fully oxidised (In at +3, Sn at +4), so no cation dopes them, and they have no carriers. A learned potential cooled each from a melt, at 30 K/ps from 1,900 to 700 K, at no pressure. Its cations began mixed at random, and cells so small can't show whether they would separate. 1 more of this film's cells was dropped for beginning to crystallise. r²SCAN relaxed the cells to zero pressure, though a cube keeps a shear stress, mostly of 1 to 2 GPa, and aged them: it put a vacancy (neutral, and +2) or a proton at each O, or a hydride beside each metal atom, relaxed, undid that and relaxed again, and kept forms that were over 0.04 eV lower with no O–O or metal–metal bond. A wider search can still find lower ones. A sputtered or ALD film isn't made so, and its structure may differ.", "known_errors": "A random sample of defects was repeated, across some tens of amorphous oxides of In or Sn with various other cations. At the same structures, 55 r²SCAN barriers differed in VASP by 0.04 eV (root mean square; 5% of their mean). Against the RPA at the same structures, 227 barriers differed by 14% of their mean in r²SCAN, 8% in HSE06, 7% in DD-PBE0 and 18% in HISS (root mean squares). On average r²SCAN's were 7% lower, and HISS's 7% higher. The following tests are of the same methods in amorphous In–Ga–Zn oxides, and not in this film. At 34 sites r²SCAN's search was repeated with twice the effort and another seed. Of their 50 lowest barriers, 37 stayed within 0.05 eV. The rest moved by a median of 24%, and three several-fold, mostly as the defect began in another form. At the full cutoff and with opposite finite differences, 12 hops' r²SCAN prefactors moved by 0.08 of a decade (root mean square; 20%), but the harmonic approximation itself wasn't tested. Converged again in cells eight times as large, in r²SCAN at the lower cutoff, 61 barriers moved by 0.10 eV (root mean square; 12% of their mean), and most where the defect rearranges the film widely. Nine more had saddles whose filled level lay over r²SCAN's conduction edge or within 0.3 eV of it, and at least four of those ionised. Even with their electrons kept at the defect, the nine fell by 25% on average (17% in HSE06 at those structures), and two by over 75%. ", "lab_check": "Nothing that this method gives for defects in this film has been checked against measurements. Against six measured amorphous oxides with Sn or Mg, HSE06's gaps were on average 31% too narrow, and HISS's and DD-PBE0's 12 and 15% off (root mean squares). What follows is of the same method in oxides of In, Ga and Zn alone. We found no measured barrier or rate that is known to be this defect's, so these values are unchecked. Models of films' anneals and transistors' drift that were built on like calculations have missed their tests against measurements.", "cell": {"atoms": "In28 Sn28 O98", "side_Å": 12.61, "film's_density_g/cm³": 6.7}, "site": "cell 3, site 122 (In2Sn), an O that was chosen at random, apart from its cell's others", "charges": [{"charge": "+2", "start": {"vacant_O_site_in_the_perfect_film": {"its_metals_(and_how_many_O_each_has)": "Sn at 2.07 Å (5 O), In at 2.14 Å (6 O), In at 2.16 Å (6 O)", "Bader_charge_e": -1.27, "electron's_potential_energy_over_the_mean_at_O_eV": 0.05}}, "search": "13 relaxations at neighbouring places, 24 NEBs and 24 saddles", "hops": [{"hop": "the vacancy moves", "saddles_on_the_way": 1, "film's_change": {"furthest_move": "O by 1.86 Å", "move_over_0.5_Å": "3 O, 2 In and 2 Sn", "bonds_broken": "4 In–O", "bonds_made": "1 In–O and 1 Sn–O"}, "saddle": {"its_unstable_mode_moves_most": "O", "moving_O's_metals": "Sn at 2.03 Å (6 O), In at 2.10 Å (6 O)", "atoms_within_3.5_Å_of_the_moving_O_xyz": "O 0.00 0.00 0.00; Sn -0.55 -1.32 1.44; In -1.95 0.37 -0.68; O -2.39 -0.59 1.18; O 2.16 -0.92 -1.59; Sn 0.89 2.36 -1.36; O -0.90 1.88 -2.02; O 1.25 -2.35 1.41; O 2.62 1.68 -0.56; O -0.24 -0.08 3.17; O -2.32 2.10 0.63; O -1.36 -3.07 0.42; In 1.83 -2.87 -0.54; O -2.57 -1.35 -1.88", "imaginary_wavenumber_cm⁻¹": 51}, "end": {"metals_about_the_emptied_site": "In3Sn"}, "end_over_the_start_eV": {"r²SCAN": 0.14, "HSE06": 0.04, "DD-PBE0": 0.04, "HISS": -0.03}, "barrier_eV": {"r²SCAN": 0.41, "HSE06": 0.39, "DD-PBE0": 0.39, "HISS": 0.38}, "barrier's_range_across_methods": {"eV": 0.04, "percent_of_their_mean": 9}, "zero-point_change_eV": 0.0, "rates": {"100 °C": {"prefactor_THz": 2.0, "log10_of_the_rate_per_second": {"r²SCAN": 6.8, "HSE06": 7.1, "DD-PBE0": 7.1, "HISS": 7.2}, "range_in_decades": 0.5}, "250 °C": {"prefactor_THz": 2.0, "log10_of_the_rate_per_second": {"r²SCAN": 8.4, "HSE06": 8.6, "DD-PBE0": 8.6, "HISS": 8.7}, "range_in_decades": 0.3}, "400 °C": {"prefactor_THz": 2.0, "log10_of_the_rate_per_second": {"r²SCAN": 9.2, "HSE06": 9.4, "DD-PBE0": 9.4, "HISS": 9.5}, "range_in_decades": 0.3}}}, {"hop": "the vacancy moves", "saddles_on_the_way": 1, "film's_change": {"furthest_move": "O by 3.17 Å", "move_over_0.5_Å": "5 O, 1 Sn and 3 In", "bonds_broken": "5 In–O and 1 Sn–O", "bonds_made": "4 In–O and 1 Sn–O"}, "saddle": {"its_unstable_mode_moves_most": "O", "moving_O's_metals": "Sn at 1.95 Å (5 O), In at 2.09 Å (6 O)", "atoms_within_3.5_Å_of_the_moving_O_xyz": "O 0.00 0.00 0.00; Sn 1.38 1.31 -0.44; In -1.64 -1.26 -0.28; O -2.25 0.46 1.21; O 0.09 2.77 -0.03; O -0.10 -3.01 -0.05; O 3.04 0.13 -0.12; Sn -1.81 2.40 0.61; In -0.86 0.16 3.14; O 2.19 2.11 1.43; O -2.15 -2.17 1.58", "imaginary_wavenumber_cm⁻¹": 46}, "end": {"metals_about_the_emptied_site": "InSn2"}, "end_over_the_start_eV": {"r²SCAN": -0.05, "HSE06": -0.17, "DD-PBE0": -0.18, "HISS": -0.34}, "barrier_eV": {"r²SCAN": 0.64, "HSE06": 0.49, "DD-PBE0": 0.48, "HISS": 0.33}, "barrier's_range_across_methods": {"eV": 0.31, "percent_of_their_mean": 64}, "zero-point_change_eV": 0.04, "rates": {"100 °C": {"prefactor_THz": 2.9, "log10_of_the_rate_per_second": {"r²SCAN": 3.8, "HSE06": 5.9, "DD-PBE0": 5.9, "HISS": 8.0}, "range_in_decades": 4.2}, "250 °C": {"prefactor_THz": 3.9, "log10_of_the_rate_per_second": {"r²SCAN": 6.5, "HSE06": 7.9, "DD-PBE0": 7.9, "HISS": 9.4}, "range_in_decades": 3.0}, "400 °C": {"prefactor_THz": 4.5, "log10_of_the_rate_per_second": {"r²SCAN": 7.9, "HSE06": 9.0, "DD-PBE0": 9.0, "HISS": 10.2}, "range_in_decades": 2.3}}, "notes": ["At the saddle, a run in relaxed HSE06 failed."]}, {"hop": "the vacancy moves", "saddles_on_the_way": 1, "film's_change": {"furthest_move": "O by 2.77 Å", "move_over_0.5_Å": "3 O and 3 In", "bonds_broken": "6 In–O and 1 Sn–O", "bonds_made": "3 In–O and 2 Sn–O"}, "saddle": {"its_unstable_mode_moves_most": "O", "moving_O's_metals": "In at 2.03 Å (5 O), Sn at 2.11 Å (5 O), In at 2.34 Å (6 O)", "atoms_within_3.5_Å_of_the_moving_O_xyz": "O 0.00 0.00 0.00; In 1.44 -1.35 0.46; Sn -0.38 -0.34 -2.05; In -0.71 1.63 1.53; O -1.56 1.21 -1.60; O 1.41 -1.38 -1.72; O -2.60 0.77 1.10; O -0.79 -0.08 2.83; O 1.84 -0.43 2.36; Sn 2.03 2.47 -0.16; O 1.15 2.67 1.58; O 0.66 2.94 -1.46; In -2.35 -1.29 2.19", "imaginary_wavenumber_cm⁻¹": 69}, "end": {"metals_about_the_emptied_site": "In2Sn"}, "end_over_the_start_eV": {"r²SCAN": -0.53, "HSE06": -0.6, "DD-PBE0": -0.6, "HISS": -0.63}, "barrier_eV": {"r²SCAN": 0.67, "HSE06": 0.58, "DD-PBE0": 0.58, "HISS": 0.52}, "barrier's_range_across_methods": {"eV": 0.15, "percent_of_their_mean": 25}, "zero-point_change_eV": 0.02, "rates": {"100 °C": {"prefactor_THz": 5.5, "log10_of_the_rate_per_second": {"r²SCAN": 3.7, "HSE06": 4.9, "DD-PBE0": 4.9, "HISS": 5.7}, "range_in_decades": 2.0}, "250 °C": {"prefactor_THz": 6.8, "log10_of_the_rate_per_second": {"r²SCAN": 6.4, "HSE06": 7.2, "DD-PBE0": 7.2, "HISS": 7.8}, "range_in_decades": 1.4}, "400 °C": {"prefactor_THz": 7.5, "log10_of_the_rate_per_second": {"r²SCAN": 7.8, "HSE06": 8.5, "DD-PBE0": 8.5, "HISS": 9.0}, "range_in_decades": 1.1}}}], "notes": ["At the start, relaxing in HSE06 led to another structure, with a move of 0.7 Å, so that has no value."]}, {"charge": "0", "start": {"vacant_O_site_in_the_perfect_film": {"its_metals_(and_how_many_O_each_has)": "Sn at 2.07 Å (5 O), In at 2.14 Å (6 O), In at 2.16 Å (6 O)", "Bader_charge_e": -1.27, "electron's_potential_energy_over_the_mean_at_O_eV": 0.05}, "trapped_electrons": {"of_the_highest_filled_level": "Sn with 4 O has 28% (and gains 0.88 e), In with 5 O has 5% (and gains 0.13 e)", "closest_of_those_metals": "Sn–In at 3.23 Å, against 3.09 in the perfect film"}}, "search": "14 relaxations at neighbouring places, 12 NEBs and 11 saddles", "ionising": "It can give electrons to the conduction band. In r²SCAN the lowest such way found has its top 0.07 eV over the start. That is only an upper bound, and has no rate, since the band lies well over its true edge at this k-point.", "hops": "None with a converged saddle and its electrons trapped all the way was found within about 3.5 eV, which doesn't show that there is none.", "notes": ["The search went on past any minimum in which its electrons stayed on the same two metals, or in the same lone pair of a Sn, Sb or Ge, and counted that as its own site."]}], "note_on_the_runs": "A run of rough relaxations has up to four, with the time of all and the steps of the longest.", "run_times": ["rough r²SCAN relaxations of a search, in our DFT code, 8 runs (153 atoms): 187 to 872 s each on 4 vCPUs (AMD EPYC, Intel Xeon).", "rough r²SCAN bands, with their saddles and descents, in our DFT code, 36 runs (153 atoms): 160 to 3,964 s each on 4 vCPUs (AMD EPYC, Intel Xeon).", "r²SCAN saddle search and single point, in our DFT code, 4 runs (153 atoms): 216 to 404 s each on 8 vCPUs (AMD EPYC, Intel Xeon).", "single points in HSE06, DD-PBE0, HISS, with the search for lower states, in our DFT code, 5 runs (153 atoms): 656 to 1,848 s each on 16 vCPUs (AMD EPYC, Intel Xeon).", "HSE06 saddle search and single point, in our DFT code, 2 runs (153 atoms): 727 to 1,057 s each on 16 vCPUs (AMD EPYC, Intel Xeon).", "r²SCAN relaxation and single point, in our DFT code, 3 runs (153 atoms): 146 to 410 s each on 8 vCPUs (AMD EPYC, Intel Xeon).", "HSE06 relaxation and single point, in our DFT code, 2 runs (153 atoms): 356 to 391 s each on 16 vCPUs (AMD EPYC).", "the whole cell's rough r²SCAN force constants, by finite differences, in our DFT code, 4 runs (153 atoms): 2,636 to 7,470 s each on 16 vCPUs (AMD EPYC, Intel Xeon).", "single points in HSE06, DD-PBE0, HISS, with the search for lower states, in our DFT code (153 atoms): 46 s on one H100.", "HSE06 relaxation and single point, in our DFT code (153 atoms): 21 s on one H100."]}